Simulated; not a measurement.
{"series": "Single impacts of an atom at 25 eV on bare monoclinic HfO₂(-111), along the normal, aimed at point 1 of an evenly scattered sequence", "what_changes": "the projectile", "about": "These values are gathered from the members' own records, and the series may have further members that aren't given here. A pair of members is compared in the methods that have both. The methods disagree on it if two put it in opposite orders, each by more than any stated margin, and it's otherwise too close to tell if one is within that margin. Signs are counted likewise. A percentage is null where the mean size is within the margin. Agreement between methods doesn't show that they're right.", "quantities": [{"quantity": "the share of its energy that the projectile takes away, in %", "methods_and_checks": ["Each value is from one trajectory of a neutral atom into a slab at rest, by Born–Oppenheimer dynamics in VASP in the functional that is named. It hasn't been checked against measurements. The periodic cells are small, which can change what leaves and the damage. Such cells were tested against much larger ones with Ar, on a learned potential. Where either cell lost an atom off its top, both lost as many in about 70%. The counts of broken bonds differed by 28% of their mean. Bonds are judged by distance."], "members": [{"member": "H", "note": "In r²SCAN: The H goes right through the slab, and keeps 23.54 eV (94.2% of its energy). Nothing else leaves within 93 fs. No bond is left broken or new. Its own record lists a doubt."}, {"member": "He", "note": "In r²SCAN: The He hasn't left by the end, when it's 2.8 Å beneath the host's top, with 0.4 eV of kinetic energy. Once relaxed it lies 3.0 Å beneath the host's top, 2.14 Å from the nearest O. Nothing leaves within 333 fs. Once relaxed, the slab's remaining atoms are within 0.2 Å of their places, and no bond between them is broken or new. Its own record lists a doubt."}, {"member": "C", "note": "In r²SCAN: The C stays, and once relaxed lies 0.3 Å beneath the host's top, bonded to 3 Hf and 1 O (1.30 to 2.67 Å). Nothing leaves within 232 fs. Once relaxed, atoms of the slab that have moved by over 1 Å: 1 O (it began 0.6 Å beneath the host's top). The furthest move is 1.16 Å. Bonds between its remaining atoms that are broken: 1 Hf–O. New ones: none. Its own record lists a doubt.", "r²SCAN": 0.0}, {"member": "N", "note": "In r²SCAN: The N stays, and once relaxed lies 0.2 Å beneath the host's top, bonded to 3 Hf and 1 O (1.35 to 2.84 Å). Nothing leaves within 376 fs. Once relaxed, atoms of the slab that have moved by over 1 Å: 1 O (it began 0.6 Å beneath the host's top). The furthest move is 1.28 Å. Bonds between its remaining atoms that are broken: 1 Hf–O. New ones: none. Its own record lists a doubt.", "r²SCAN": 0.0}, {"member": "O", "note": "In r²SCAN: The O stays, and once relaxed lies 1.4 Å beneath the host's top, bonded to 3 Hf (2.05 to 2.14 Å). Nothing leaves within 258 fs. Once relaxed, atoms of the slab that have moved by over 1 Å: 1 O (it began 1.2 Å beneath the host's top). The furthest move is 2.73 Å. Bonds between its remaining atoms that are broken: 2 Hf–O. New ones: 1 Hf–O (2.20 Å).", "r²SCAN": 0.0}, {"member": "F", "note": "In r²SCAN: The F stays, and once relaxed lies 2.5 Å beneath the host's top, bonded to 3 Hf (2.13 to 2.37 Å). Nothing leaves within 310 fs. Once relaxed, atoms of the slab that have moved by over 1 Å: 2 O (the deepest began 2.5 Å beneath the host's top), of which 1 took a like atom's place. The furthest move is 2.33 Å. Bonds between its remaining atoms that are broken: 3 Hf–O. New ones: 2 Hf–O (2.14 to 2.22 Å).", "r²SCAN": 0.0}, {"member": "Ne", "note": "In r²SCAN: The Ne is still trapped at the end, and once relaxed lies 2.0 Å beneath the host's top, 2.26 Å from the nearest Hf. Nothing leaves within 232 fs. Once relaxed, atoms of the slab that have moved by over 1 Å: none. The furthest move is 0.99 Å. Bonds between its remaining atoms that are broken: 1 Hf–O. New ones: none.", "r²SCAN": 0.0}, {"member": "Cl", "note": "In r²SCAN: The Cl stays, and once relaxed lies 0.3 Å above the host's top, bonded to 3 Hf (2.57 to 2.88 Å). Nothing leaves within 243 fs. Once relaxed, atoms of the slab that have moved by over 1 Å: 2 O (the deepest began 1.2 Å beneath the host's top), of which 1 took a like atom's place. The furthest move is 2.70 Å. Bonds between its remaining atoms that are broken: 3 Hf–O. New ones: 2 Hf–O (2.21 to 2.22 Å).", "r²SCAN": 0.0}, {"member": "Ar", "note": "In r²SCAN: The Ar is reflected, and keeps 3.43 eV (13.7% of its energy). Nothing else leaves within 272 fs. Once relaxed, atoms of the slab that have moved by over 1 Å: 2 O (the deepest began 1.2 Å beneath the host's top). The furthest move is 1.46 Å. Bonds between its remaining atoms that are broken: 2 Hf–O. New ones: 1 Hf–O (2.41 Å).", "r²SCAN": 13.7}, {"member": "Br", "note": "In r²SCAN: The Br stays, and once relaxed lies 1.2 Å above the host's top, bonded to 2 Hf (2.80 to 3.39 Å). Nothing leaves within 377 fs. Once relaxed, the slab's remaining atoms are within 0.3 Å of their places, and no bond between them is broken or new.", "r²SCAN": 0.0}, {"member": "Kr", "note": "In r²SCAN: The Kr is reflected, and keeps 3.46 eV (13.8% of its energy). Nothing else leaves within 340 fs. No bond is left broken or new.", "r²SCAN": 13.8}, {"member": "Xe", "note": "In r²SCAN: The Xe is reflected, and keeps 3.97 eV (15.9% of its energy). Nothing else leaves within 422 fs. No bond is left broken or new.", "r²SCAN": 15.9}]}, {"quantity": "the projectile's greatest depth beneath the host's highest atom, in Å", "methods_and_checks": ["Each value is from one trajectory of a neutral atom into a slab at rest, by Born–Oppenheimer dynamics in VASP in the functional that is named. It hasn't been checked against measurements."], "members": [{"member": "H", "note": "It goes right through the slab. Its own record lists a doubt."}, {"member": "He", "note": "Its own record lists a doubt.", "r²SCAN": 3.48}, {"member": "C", "note": "Its own record lists a doubt.", "r²SCAN": 3.22}, {"member": "N", "note": "Its own record lists a doubt.", "r²SCAN": 3.09}, {"member": "O", "r²SCAN": 3.07}, {"member": "F", "r²SCAN": 2.93}, {"member": "Ne", "r²SCAN": 2.14}, {"member": "Cl", "r²SCAN": 0.94}, {"member": "Ar", "r²SCAN": 0.56}, {"member": "Br", "r²SCAN": 1.15}, {"member": "Kr", "r²SCAN": 0.69}, {"member": "Xe", "r²SCAN": 0.56}]}, {"quantity": "the greatest kinetic energy of any of the slab's atoms, in eV", "methods_and_checks": ["Each value is from one trajectory of a neutral atom into a slab at rest, by Born–Oppenheimer dynamics in VASP in the functional that is named. It hasn't been checked against measurements."], "members": [{"member": "H", "note": "Its own record lists a doubt.", "r²SCAN": 0.84}, {"member": "He", "note": "Its own record lists a doubt.", "r²SCAN": 3.18}, {"member": "C", "note": "Its own record lists a doubt.", "r²SCAN": 7.51}, {"member": "N", "note": "Its own record lists a doubt.", "r²SCAN": 7.41}, {"member": "O", "r²SCAN": 7.71}, {"member": "F", "r²SCAN": 10.87}, {"member": "Ne", "r²SCAN": 9.84}, {"member": "Cl", "r²SCAN": 8.44}, {"member": "Ar", "r²SCAN": 7.31}, {"member": "Br", "r²SCAN": 5.2}, {"member": "Kr", "r²SCAN": 4.75}, {"member": "Xe", "r²SCAN": 5.56}]}, {"quantity": "the potential energy at the step with the greatest force on the projectile, in eV", "methods_and_checks": ["Single points in VASP on structures from one r²SCAN trajectory for each member, counted from the slab at rest and the projectile far away. All the methods share those structures, and what an impact leaves is partly chance, so their agreement doesn't make a jump between members a trend. No such energy has been checked against a measurement."], "members": [{"member": "H", "note": "Its own record lists a doubt.", "r²SCAN": 8.74, "r²SCAN+rVV10": 8.69, "PBEsol": 8.47, "RPBE": 8.99}, {"member": "He", "note": "Its own record lists a doubt.", "r²SCAN": 16.11, "r²SCAN+rVV10": 16.05, "PBEsol": 15.53, "RPBE": 16.53}, {"member": "C", "note": "Its own record lists a doubt.", "r²SCAN": 9.16, "r²SCAN+rVV10": 9.03, "PBEsol": 8.12, "RPBE": 9.8}, {"member": "N", "note": "Its own record lists a doubt.", "r²SCAN": 9.19, "r²SCAN+rVV10": 9.06, "PBEsol": 8.04, "RPBE": 9.59}, {"member": "O", "r²SCAN": 7.55, "r²SCAN+rVV10": 7.43, "PBEsol": 6.51, "RPBE": 8.2}, {"member": "F", "r²SCAN": 9.46, "r²SCAN+rVV10": 9.33, "PBEsol": 8.55, "RPBE": 10.12}, {"member": "Ne", "r²SCAN": 10.71, "r²SCAN+rVV10": 10.58, "PBEsol": 10.28, "RPBE": 11.39}, {"member": "Cl", "r²SCAN": 12.62, "r²SCAN+rVV10": 12.38, "PBEsol": 11.6, "RPBE": 13.47}, {"member": "Ar", "r²SCAN": 13.07, "r²SCAN+rVV10": 12.83, "PBEsol": 12.22, "RPBE": 13.9}, {"member": "Br", "r²SCAN": 10.89, "r²SCAN+rVV10": 10.62, "PBEsol": 9.91, "RPBE": 11.89}, {"member": "Kr", "r²SCAN": 12.32, "r²SCAN+rVV10": 12.03, "PBEsol": 11.43, "RPBE": 13.2}, {"member": "Xe", "r²SCAN": 12.21, "r²SCAN+rVV10": 11.84, "PBEsol": 11.14, "RPBE": 13.04}], "agreement": {"margin": 0.2, "all methods": {"on_each_member's_sign": {"agree": 12, "disagree": 0}, "on_each_pair's_order": {"agree": 59, "disagree": 3, "too_close_to_tell": 4}}, "r²SCAN+rVV10 against r²SCAN": {"on_each_member's_sign": {"agree": 12, "disagree": 0}, "on_each_pair's_order": {"agree": 63, "disagree": 0, "too_close_to_tell": 3}, "mean_difference": -0.18, "mean_absolute_difference_as_percent_of_the_mean_size": 1.6, "mean_absolute_difference_in_changes_between_members_as_percent_of_their_mean_size": 4.1}, "PBEsol against r²SCAN": {"on_each_member's_sign": {"agree": 12, "disagree": 0}, "on_each_pair's_order": {"agree": 59, "disagree": 2, "too_close_to_tell": 5}, "mean_difference": -0.853, "mean_absolute_difference_as_percent_of_the_mean_size": 7.7, "mean_absolute_difference_in_changes_between_members_as_percent_of_their_mean_size": 11.1}, "RPBE against r²SCAN": {"on_each_member's_sign": {"agree": 12, "disagree": 0}, "on_each_pair's_order": {"agree": 63, "disagree": 0, "too_close_to_tell": 3}, "mean_difference": 0.674, "mean_absolute_difference_as_percent_of_the_mean_size": 6.1, "mean_absolute_difference_in_changes_between_members_as_percent_of_their_mean_size": 9.4}}}, {"quantity": "the lasting energy of the relaxed slab and of all that left it, in eV", "methods_and_checks": ["Single points in VASP on structures from one r²SCAN trajectory for each member, counted from the slab at rest and the projectile far away. All the methods share those structures, and what an impact leaves is partly chance, so their agreement doesn't make a jump between members a trend. No such energy has been checked against a measurement. The periodic cells are small, which can change what leaves and the damage. Such cells were tested against much larger ones with Ar, on a learned potential. Where either cell lost an atom off its top, both lost as many in about 70%. The counts of broken bonds differed by 28% of their mean. Bonds are judged by distance."], "members": [{"member": "H", "note": "No bond is left broken or new. Its own record lists a doubt."}, {"member": "He", "note": "Its own record lists a doubt.", "r²SCAN": 1.12, "r²SCAN+rVV10": 1.07, "PBEsol": 1.03, "RPBE": 1.31}, {"member": "C", "note": "Its own record lists a doubt.", "r²SCAN": -3.23, "r²SCAN+rVV10": -3.33, "PBEsol": -4.06, "RPBE": -3.13}, {"member": "N", "note": "Its own record lists a doubt.", "r²SCAN": -1.62, "r²SCAN+rVV10": -1.72, "PBEsol": -2.48, "RPBE": -1.62}, {"member": "O", "r²SCAN": -1.86, "r²SCAN+rVV10": -1.99, "PBEsol": -2.17, "RPBE": -1.48}, {"member": "F", "r²SCAN": -1.43, "r²SCAN+rVV10": -1.53, "PBEsol": -1.65, "RPBE": -1.19}, {"member": "Ne", "r²SCAN": 2.4, "r²SCAN+rVV10": 2.28, "PBEsol": 2.34, "RPBE": 2.88}, {"member": "Cl", "r²SCAN": -0.08, "r²SCAN+rVV10": -0.21, "PBEsol": -0.23, "RPBE": 0.22}, {"member": "Ar", "r²SCAN": 1.04, "r²SCAN+rVV10": 0.96, "PBEsol": 0.95, "RPBE": 1.14}, {"member": "Br", "r²SCAN": -0.85, "r²SCAN+rVV10": -1.06, "PBEsol": -1.04, "RPBE": -0.36}, {"member": "Kr", "note": "No bond is left broken or new."}, {"member": "Xe", "note": "No bond is left broken or new."}], "agreement": {"margin": 0.3, "all methods": {"on_each_member's_sign": {"agree": 8, "disagree": 0, "too_close_to_tell": 1}, "on_each_pair's_order": {"agree": 32, "disagree": 0, "too_close_to_tell": 4}}, "r²SCAN+rVV10 against r²SCAN": {"on_each_member's_sign": {"agree": 8, "disagree": 0, "too_close_to_tell": 1}, "on_each_pair's_order": {"agree": 33, "disagree": 0, "too_close_to_tell": 3}, "mean_difference": -0.113, "mean_absolute_difference_as_percent_of_the_mean_size": 7.5, "mean_absolute_difference_in_changes_between_members_as_percent_of_their_mean_size": 2.3}, "PBEsol against r²SCAN": {"on_each_member's_sign": {"agree": 8, "disagree": 0, "too_close_to_tell": 1}, "on_each_pair's_order": {"agree": 33, "disagree": 0, "too_close_to_tell": 3}, "mean_difference": -0.311, "mean_absolute_difference_as_percent_of_the_mean_size": 20.5, "mean_absolute_difference_in_changes_between_members_as_percent_of_their_mean_size": 15.6}, "RPBE against r²SCAN": {"on_each_member's_sign": {"agree": 8, "disagree": 0, "too_close_to_tell": 1}, "on_each_pair's_order": {"agree": 32, "disagree": 0, "too_close_to_tell": 4}, "mean_difference": 0.253, "mean_absolute_difference_as_percent_of_the_mean_size": 16.7, "mean_absolute_difference_in_changes_between_members_as_percent_of_their_mean_size": 9.9}}}]}